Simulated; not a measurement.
{"formula": "GdAu2O4", "space_group": "C2/c", "property": "magnetic ground state among collinear orders", "method": {"name": "r²SCAN", "program": "dft", "known_error": "On compounds whose moments are Gd's in our tests, it told rightly whether a magnet has a net moment or is an antiferromagnet in 74 of 88, and gave a net moment to 14 of the 68 antiferromagnets. Its competing phases and elements may have used any of our builds. Put on one zero, their energies agreed within 0.13 meV per atom in nine of ten, but about one magnetic run in fifty ended in another state."}, "notes": ["The moments are spins alone, and a site's is that within a sphere whose radius is about 0.4 of its atom's shortest bond.", "A label such as Au1 counts that element's sites, in the structure's order.", "The values with spin–orbit coupling rest on a further run, with no atom moved and the spins started along c. All the others leave it out."], "caution": "Some of these results are doubtful; see the notes after them.", "values": {"magnetic_order": "antiferromagnetic", "kind_of_order_is_decided_in_this_method": false, "net_moment_μB_per_formula_unit": 0.0, "site_moments_μB": {"Gd": [6.9, -6.9], "Au1": [0.44, -0.44], "O1": [0.11, -0.11], "O2": [0.12, -0.12]}, "with_spin_orbit": {"sizes_of_spin_moments_μB": {"Gd": 6.87, "Au": {"from": 0.0, "to": 0.44}}}, "without_it_on_the_same_k_points": {"sizes_of_spin_moments_μB": {"Gd": 6.9, "Au": {"from": 0.0, "to": 0.44}}}, "list_of_orders": [{"order": "the ground state's order (spins opposed in all of the Au1–Au1 pairs at 2.99 Å, none at 5.90 Å and all of the Gd–Gd pairs at 3.90 Å)", "energy_meV_per_magnetic_atom": -3.2}, {"order": "spins opposed in all of the Au1–Au1 pairs at 2.99 Å, all at 5.90 Å and all of the Gd–Gd pairs at 3.90 Å", "energy_meV_per_magnetic_atom": -2.6}, {"order": "spins opposed in all of the Au1–Au1 pairs at 2.99 Å, half at 5.90 Å and all of the Gd–Gd pairs at 3.90 Å", "energy_meV_per_magnetic_atom": -2.4}, {"order": "parallel spins", "energy_meV_per_magnetic_atom": 0}]}, "structure": {"cell": {"a": 8.38, "b": 10.083, "c": 5.971, "beta": 133.08}, "sites": [["Gd", "4e", 0, 0.3757, 0.25], ["Au", "4a", 0, 0, 0], ["Au", "4c", 0.25, 0.25, 0], ["O", "8f", 0.1725, 0.1823, 0.2322], ["O", "8f", 0.1836, 0.4269, 0.0804]], "relaxed_in": "r²SCAN", "starting_structure": "a guess, made by putting other elements into another crystal's structure, and relaxing or resizing it with learned potentials"}, "ground_state": {"method": "r²SCAN", "program": "dft", "energy_above_hull_meV_per_atom": 39}, "notes_on_the_results": {"notes": ["By their coarse meshes of k-points, the list's energies can be several meV off.", "The magnetic order is undecided, since the lowest states are too close to rank with confidence. One of them has a net moment of 7.0 μB per formula unit, and the values are for another. Au spins are opposed in all of the Au1–Au1 pairs at 2.99 Å. Gd spins are opposed in all of the Gd–Gd pairs at 3.90 Å and in none at 3.98 Å. The spins form (1 0 −1) layers 1.5 Å apart, two up and two down.", "This is the lowest state found from 12 collinear starts. The list's distances and energies, per magnetic atom, are from rougher runs with fewer k-points, on the structure relaxed from parallel spins. With the full k-points, and relaxed only where that promised a gain, this state lies 3.2 meV per magnetic atom below parallel spins. Relaxing this order promised next to no gain, so its structure is the one to which the parallel start relaxed. The gap depends on the order: in r²SCAN and on the same k-points, another state, with a net moment of 7.0 μB per formula unit, has a gap that is 0.11 eV narrower. In the rougher runs, an opposed order at −3.2 meV per magnetic atom has a gap in r²SCAN that is 0.26 eV wider than parallel spins'. The list leaves out further states, from −2.2 up. The atoms that count as magnetic here are all of the Gd and half of the Au.", "Without a U, the gap in r²SCAN of a compound with moments on an open d shell can be several times too narrow."]}}